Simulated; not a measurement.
{"material": "amorphous Si₇₂Sc₁₅Ti₇Ta₆ oxynitride with 37% N", "family": "silicate, aluminate and oxynitride glasses", "design": {"Al": 0, "Mg": 0, "Sr": 0, "La": 0, "Y": 0, "Sc": 15, "Ta": 6, "Ti": 7, "nitrogen": 37}, "nominal_atomic_percent": {"Si": 27.17, "Sc": 5.66, "Ti": 2.64, "Ta": 2.26, "O": 39.23, "N": 23.04}, "method": "One small cell of this glass, which a learned potential quenched from the melt. r²SCAN in the DFT code relaxed the atoms without spin, in a cell whose volume the potential had set, and HSE06 was run on the result. A gap lies between a cell's highest filled and lowest empty levels at Γ, so tail and defect states count. The formation energy is from the elements' crystals and O₂ and N₂ molecules, with no correction. The quench is many orders of magnitude faster than any real melt's, and the glass has no hydrogen or pores, so a deposited film may be denser or lighter. This composition may crystallise, unmix or lose nitrogen when it is really melted.", "check_against_measurements": "None of these values has been checked against measurements.", "atoms_in_the_cell": {"N": 19, "O": 32, "Sc": 5, "Si": 22, "Ta": 2, "Ti": 2}, "shows_crystalline_order": false, "formation_energy_ev_per_atom": -2.245, "r2scan_gap_ev": 2.311, "hse06_gap_ev": 3.45, "relaxation": {"converged": true, "steps": 14, "energy_change_ev": -0.358, "largest_force_left_ev_per_angstrom": 0.035}, "structure_from_the_learned_potential": {"cubic_cell_side_angstrom": 10.189, "positions_angstrom": {"N": [[1.946, 8.887, 0.105], [2.925, 8.604, 7.853], [0.463, 4.956, 6.849], [6.479, 1.683, 8.782], [2.978, 0.397, 5.692], [5.417, 4.355, 8.847], [2.172, 5.384, 1.668], [5.869, 3.328, 6.376], [1.384, 0.849, 8.24], [1.033, 2.265, 5.961], [8.005, 3.957, 8.221], [3.336, 8.019, 4.833], [3.661, 2.332, 7.835], [4.257, 5.381, 5.098], [7.767, 9.756, 10.137], [4.846, 9.406, 9.833], [5.49, 1.141, 1.147], [0.944, 4.56, 4.251], [6.905, 5.784, 6.809]], "O": [[0.594, 7.602, 5.399], [2.816, 1.623, 0.239], [7.9, 7.481, 8.615], [4.805, 4.604, 1.263], [7.743, 6.263, 3.172], [1.042, 9.73, 4.053], [8.88, 2.417, 0.038], [6.955, 8.832, 2.64], [4.403, 6.762, 2.656], [7.584, 5.69, 0.532], [3.564, 6.89, 0.149], [1.571, 3.575, 9.009], [10.127, 8.907, 8.519], [8.197, 8.252, 5.326], [5.263, 7.078, 8.399], [2.721, 5.654, 7.594], [8.873, 1.084, 2.285], [5.228, 9.105, 6.579], [6.056, 7.437, 4.612], [8.059, 3.714, 2.117], [5.613, 3.31, 3.655], [3.126, 10.082, 2.784], [9.51, 8.06, 0.715], [1.717, 7.741, 2.59], [9.907, 5.569, 1.886], [9.827, 10.075, 6.023], [9.016, 1.57, 7.696], [8.686, 3.693, 5.534], [0.457, 3.05, 2.098], [0.844, 6.109, 9.403], [9.209, 8.551, 3.364], [3.451, 2.812, 5.086]], "Sc": [[1.78, 6.104, 5.6], [4.638, 5.458, 7.237], [6.763, 7.855, 6.75], [1.998, 1.346, 4.019], [5.874, 3.098, 1.783]], "Si": [[3.64, 9.146, 6.298], [2.354, 8.807, 3.595], [2.856, 1.909, 6.373], [1.331, 5.031, 8.263], [8.117, 2.353, 8.773], [4.85, 3.74, 4.976], [2.331, 2.132, 8.975], [4.559, 6.857, 4.268], [7.538, 7.792, 3.81], [0.176, 3.862, 5.63], [1.552, 9.35, 8.71], [9.873, 8.834, 4.93], [4.087, 8.036, 9.129], [3.786, 5.81, 1.456], [5.35, 2.82, 8.032], [9.164, 2.527, 1.619], [8.296, 5.389, 1.955], [7.476, 4.187, 6.545], [0.182, 1.082, 6.971], [8.816, 8.552, 9.445], [0.956, 4.624, 2.564], [6.2, 0.339, 9.94]], "Ta": [[1.27, 7.208, 0.771], [6.984, 5.522, 8.884]], "Ti": [[8.421, 9.511, 1.821], [3.83, 0.255, 0.972]]}}, "structure_relaxed_by_dft": {"cubic_cell_side_angstrom": 10.189, "positions_angstrom": {"N": [[2.245, 8.723, 10.063], [2.913, 8.605, 7.683], [0.429, 4.917, 6.844], [6.479, 1.715, 8.791], [3.038, 0.461, 5.675], [5.443, 4.4, 8.878], [2.177, 5.334, 1.713], [5.811, 3.403, 6.417], [1.419, 0.825, 8.184], [0.984, 2.255, 5.973], [8.006, 3.973, 8.186], [3.381, 8.074, 4.754], [3.65, 2.348, 7.888], [4.222, 5.438, 5.138], [7.805, 9.775, 10.152], [4.85, 9.469, 9.78], [5.535, 1.144, 1.149], [0.904, 4.534, 4.256], [6.87, 5.822, 6.845]], "O": [[0.603, 7.568, 5.384], [2.785, 1.585, 0.264], [7.907, 7.535, 8.617], [4.77, 4.461, 1.294], [7.784, 6.298, 3.171], [1.086, 9.709, 4.072], [8.836, 2.45, 0.05], [6.975, 8.859, 2.644], [4.452, 6.682, 2.646], [7.606, 5.681, 0.551], [3.508, 6.76, 0.204], [1.489, 3.505, 9.024], [10.153, 8.907, 8.498], [8.213, 8.247, 5.325], [5.125, 7.163, 8.415], [2.672, 5.586, 7.632], [8.839, 1.11, 2.288], [5.262, 9.148, 6.5], [6.07, 7.435, 4.594], [8.073, 3.738, 2.17], [5.497, 3.267, 3.723], [3.124, 10.103, 2.762], [9.608, 8.129, 0.685], [1.749, 7.799, 2.488], [9.937, 5.581, 1.879], [9.837, 10.044, 6.033], [9.024, 1.562, 7.74], [8.615, 3.703, 5.513], [0.453, 3.053, 2.055], [0.812, 6.036, 9.41], [9.239, 8.56, 3.354], [3.366, 2.921, 5.192]], "Sc": [[1.775, 6.047, 5.629], [4.603, 5.543, 7.322], [6.756, 7.903, 6.769], [2.067, 1.283, 4.07], [5.925, 3.074, 1.89]], "Si": [[3.681, 9.155, 6.199], [2.382, 8.811, 3.536], [2.815, 1.945, 6.432], [1.29, 4.961, 8.263], [8.106, 2.378, 8.776], [4.775, 3.793, 5.038], [2.319, 2.105, 9.006], [4.572, 6.859, 4.255], [7.546, 7.81, 3.823], [0.118, 3.841, 5.619], [1.583, 9.302, 8.583], [9.892, 8.806, 4.925], [3.888, 8.13, 9.175], [3.804, 5.705, 1.492], [5.332, 2.867, 8.058], [9.155, 2.546, 1.627], [8.323, 5.415, 1.957], [7.431, 4.23, 6.539], [0.161, 1.069, 6.97], [8.85, 8.572, 9.443], [0.93, 4.602, 2.582], [6.223, 0.347, 9.928]], "Ta": [[1.379, 7.088, 0.732], [7.006, 5.53, 8.875]], "Ti": [[8.448, 9.518, 1.829], [3.906, 0.269, 0.965]]}}, "run_times": ["a learned potential's quench at 7 K/ps in LAMMPS, 4 melts to a run, 4 runs (400 to 403 atoms): 4,776 to 5,727 s each on 4 vCPUs (AMD EPYC).", "a learned potential's quench of 6 small cells in LAMMPS (82 atoms): 373 s on 4 vCPUs (AMD EPYC).", "r²SCAN relaxation, 6 runs (77 to 82 atoms): 51 to 88 s each on 16 vCPUs (AMD EPYC, Intel Xeon).", "r²SCAN single point, 6 runs (77 to 82 atoms): 9 to 15 s each on 16 vCPUs (Intel Xeon).", "HSE06 single point, 6 runs (77 to 82 atoms): 15 to 36 s each on 16 vCPUs (Intel Xeon)."]}